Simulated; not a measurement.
{"material": "amorphous Si₈₅Y₁₅ oxide", "family": "silicate, aluminate and oxynitride glasses", "design": {"Al": 0, "Mg": 0, "Sr": 0, "La": 0, "Y": 15, "Sc": 0, "Ta": 0, "Ti": 0, "nitrogen": 0}, "nominal_atomic_percent": {"Si": 29.06, "Y": 5.13, "O": 65.81}, "method": "One small cell of this glass, which a learned potential quenched from the melt. r²SCAN in the DFT code relaxed the atoms without spin, in a cell whose volume the potential had set, and HSE06 was run on the result. A gap lies between a cell's highest filled and lowest empty levels at Γ, so tail and defect states count. The formation energy is from the elements' crystals and O₂ and N₂ molecules, with no correction. The quench is many orders of magnitude faster than any real melt's, and the glass has no hydrogen or pores, so a deposited film may be denser or lighter. This composition may crystallise or unmix when it is really melted.", "check_against_measurements": "None of these values has been checked against measurements.", "atoms_in_the_cell": {"O": 52, "Si": 23, "Y": 4}, "shows_crystalline_order": false, "formation_energy_ev_per_atom": -3.007, "r2scan_gap_ev": 5.134, "hse06_gap_ev": 6.231, "relaxation": {"converged": true, "steps": 10, "energy_change_ev": -0.138, "largest_force_left_ev_per_angstrom": 0.032}, "structure_from_the_learned_potential": {"cubic_cell_side_angstrom": 10.617, "positions_angstrom": {"O": [[8.715, 3.199, 5.857], [9.822, 0.202, 1.779], [3.979, 2.129, 9.851], [8.308, 3.425, 8.583], [7.837, 1.578, 2.527], [9.895, 5.054, 7.308], [9.416, 5.914, 0.87], [8.452, 4.2, 2.52], [0.272, 7.493, 7.375], [6.878, 7.58, 6.861], [2.953, 2.09, 5.238], [5.96, 9.447, 2.299], [7.626, 8.754, 9.249], [1.947, 7.75, 4.008], [0.732, 4.863, 2.236], [4.472, 6.022, 2.757], [2.38, 0.195, 0.054], [10.292, 1.565, 6.905], [3.41, 4.014, 8.331], [0.023, 8.955, 5.17], [9.75, 3.07, 0.962], [6.479, 10.058, 7.275], [4.871, 0.686, 3.997], [3.87, 5.56, 10.428], [0.838, 10.035, 7.555], [1.859, 1.959, 2.726], [1.843, 5.502, 6.613], [1.852, 3.386, 10.575], [2.84, 4.159, 3.903], [9.577, 1.086, 4.407], [4.872, 5.96, 7.749], [5.4, 5.819, 5.298], [7.238, 2.777, 0.327], [6.417, 1.686, 8.633], [10.407, 8.3, 0.236], [4.692, 10.418, 9.228], [0.584, 3.051, 4.879], [4.698, 0.724, 1.233], [5.898, 4.222, 9.305], [8.133, 8.209, 1.442], [8.949, 9.286, 7.091], [1.792, 1.916, 8.309], [3.372, 9.572, 2.737], [10.317, 0.791, 9.511], [4.608, 1.027, 6.748], [10.504, 6.336, 5.063], [7.227, 5.003, 6.881], [10.202, 7.602, 2.839], [6.791, 7.308, 3.575], [2.979, 10.004, 5.292], [4.479, 8.026, 4.557], [8.158, 9.708, 3.575]], "Si": [[0.351, 6.048, 6.616], [6.162, 6.168, 6.741], [10.502, 8.953, 6.798], [3.897, 0.602, 10.426], [3.885, 0.747, 5.324], [6.946, 3.015, 9.362], [7.253, 8.634, 2.765], [3.139, 8.821, 4.162], [9.948, 2.216, 5.487], [8.57, 4.164, 7.159], [5.276, 6.758, 3.899], [8.192, 2.851, 1.61], [2.661, 2.882, 9.291], [8.901, 0.455, 3.098], [0.341, 7.651, 4.241], [4.737, 10.462, 2.575], [0.509, 0.919, 8.109], [1.975, 2.792, 4.066], [5.519, 0.494, 7.999], [4.529, 5.024, 9.103], [9.881, 4.61, 1.717], [9.634, 7.454, 1.336], [7.486, 8.872, 7.669]], "Y": [[2.86, 4.914, 1.71], [3.493, 4.51, 6.003], [0.882, 1.483, 0.879], [9.081, 9.807, 10.382]]}}, "structure_relaxed_by_dft": {"cubic_cell_side_angstrom": 10.617, "positions_angstrom": {"O": [[8.723, 3.158, 5.803], [9.771, 0.202, 1.763], [4.048, 2.095, 9.775], [8.346, 3.374, 8.525], [7.834, 1.629, 2.558], [9.868, 5.046, 7.248], [9.455, 5.951, 0.885], [8.436, 4.236, 2.475], [0.262, 7.465, 7.36], [6.961, 7.494, 6.974], [2.991, 2.156, 5.263], [5.92, 9.446, 2.303], [7.428, 8.84, 9.335], [1.898, 7.854, 4.078], [0.749, 4.848, 2.24], [4.448, 6.069, 2.793], [2.409, 0.216, 0.011], [10.302, 1.544, 6.902], [3.413, 3.987, 8.317], [10.504, 8.957, 5.226], [9.792, 3.076, 0.99], [6.433, 9.98, 7.179], [4.853, 0.718, 3.974], [3.944, 5.463, 10.448], [0.847, 10.015, 7.567], [1.893, 1.978, 2.749], [1.813, 5.484, 6.597], [1.925, 3.321, 10.596], [2.821, 4.205, 3.929], [9.643, 1.076, 4.364], [4.898, 5.904, 7.771], [5.376, 5.882, 5.323], [7.307, 2.7, 0.284], [6.52, 1.567, 8.618], [10.32, 8.337, 0.18], [4.704, 10.371, 9.191], [0.603, 3.052, 4.896], [4.704, 0.718, 1.202], [5.933, 4.125, 9.252], [8.107, 8.223, 1.475], [8.958, 9.278, 7.333], [1.821, 1.888, 8.287], [3.342, 9.618, 2.741], [10.334, 0.811, 9.513], [4.649, 1.058, 6.744], [10.507, 6.346, 5.024], [7.199, 4.92, 6.818], [10.231, 7.68, 2.809], [6.763, 7.351, 3.614], [2.968, 10.085, 5.297], [4.448, 8.092, 4.568], [8.108, 9.751, 3.598]], "Si": [[0.328, 6.044, 6.573], [6.176, 6.133, 6.761], [10.472, 8.945, 6.86], [3.926, 0.582, 10.382], [3.906, 0.8, 5.326], [7.003, 2.938, 9.323], [7.228, 8.659, 2.781], [3.109, 8.898, 4.179], [9.978, 2.19, 5.474], [8.567, 4.118, 7.101], [5.241, 6.82, 3.923], [8.228, 2.863, 1.598], [2.696, 2.833, 9.278], [8.877, 0.47, 3.088], [0.289, 7.709, 4.254], [4.712, 10.483, 2.56], [0.529, 0.904, 8.118], [1.99, 2.819, 4.076], [5.54, 0.438, 7.972], [4.558, 4.949, 9.102], [9.896, 4.628, 1.714], [9.608, 7.5, 1.32], [7.436, 8.851, 7.754]], "Y": [[2.88, 4.917, 1.708], [3.486, 4.539, 6.021], [0.903, 1.446, 0.902], [9.001, 9.865, 10.344]]}}, "run_times": ["a learned potential's quench at 7 K/ps in LAMMPS, 4 melts to a run, 4 runs (398 to 400 atoms): 2,795 to 5,536 s each on 4 vCPUs (AMD EPYC, Intel Xeon).", "a learned potential's quench of 6 small cells in LAMMPS (79 atoms): 281 s on 4 vCPUs (AMD EPYC).", "r²SCAN relaxation, 6 runs (79 atoms): 19 to 45 s each on 16 vCPUs (AMD EPYC).", "r²SCAN single point, 6 runs (79 atoms): 5 to 10 s each on 16 vCPUs (AMD EPYC, Intel Xeon).", "HSE06 single point, 6 runs (79 atoms): 10 to 21 s each on 16 vCPUs (AMD EPYC, Intel Xeon)."]}